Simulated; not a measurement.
{"property": "ideal tensile strength", "host": "AlAs", "host_structure": "zinc-blende", "load": "tension along [1 1 1]", "hydrostatic_pressure_GPa": -2, "series": ["The ideal strength of zinc-blende AlAs in tension along [1 1 1], by pressure"], "definition": "The crystal is stretched along [1 1 1], which is z, with its atoms and the other five stresses relaxed. The x axis is along [1 -1 0]. The pressure, which is negative in tension, is applied first and kept. Strains are from that state, and stresses are beyond it. The ideal strength is the first peak of the true stress against the engineering strain, along a path that keeps the cell's periodicity and the symmetry that the load leaves. It is an upper bound for a crystal with no defects, and real ones usually fail far below it.", "method": "r²SCAN, PBEsol and RPBE each relaxed the crystal and followed its own path, in VASP 6.6.1 (a patched build), in a cell of 2 atoms with 5,832 k-points and Gaussian smearing of 0.1 eV. All values are from plane waves to 600 eV and the PAW datasets Al and As_d. Stresses were corrected for the basis's Pulay stress. An optimiser of ours relaxed whatever the load's symmetry leaves free, until what was left should change the stress by about 1% or 0.02 GPa, though a point, even the peak, can be some 6% high where the crystal is about to give way. The highest point was then nudged, within that symmetry, and relaxed again more tightly. A fall of under 2% or 0.03 GPa isn't counted as a peak. The peak is the highest calculated point, so its strain can be off by half a step, and its stress can be about 2% low. HSE06 is a single point at r²SCAN's peak, on 125 k-points. Its stress is the slope of its energy along that path, with r²SCAN's change to the finer mesh added, so it only estimates its own peak. The runs had no spin. r²SCAN's path was tested near its highest stress, and further back if it was unstable there. The test took the phonons by finite displacements (Phonopy), at the 16 wavevectors of a supercell of 32 atoms with 54 k-points, and long waves in every direction from the elastic constants under that stress. It misses instabilities at other wavevectors, and any that has healed by that strain. Wavevectors are in the conventional cell's reciprocal vectors. Gaps are those on the k-mesh. There is no spin–orbit coupling, zero-point motion or temperature.", "known_errors": "Values of this sort haven't been checked against measurements. In a sample of cases, a finer k-mesh with less smearing moved most peaks by under 1%, but several metals' by up to 7%. Where a curve pauses, the mesh can also decide whether that pause counts as the first peak, and so change the value severalfold. Single points in a second code, our DFT code, on the same structures gave most peak stresses within 2%, and all over 1 GPa within 6%. Where PBEsol's peak was estimated in the same way as HSE06's, as a test, it missed that functional's own by 1% at the median, but by over 10% in a few cases.", "peak_stress_GPa": {"r2SCAN": 12.8, "PBEsol": 12.2, "RPBE": 9.8, "HSE06": 12.7}, "agreement": "The methods span 3 GPa, or 25% of their mean size.", "strain_at_the_peak_percent": {"r2SCAN": 15.0, "PBEsol": 16.2, "RPBE": 15.0}, "how_the_path_ends": {"r2SCAN, PBEsol and RPBE": "The stress passes through a smooth peak."}, "earlier_instability": "In r²SCAN no tested phonon or long wave is clearly unstable at a strain of 15.0%, where the stress is 100% of its highest.", "unstrained_crystal": {"space_group": "F-43m (216)", "conventional_cell_to_which_the_indices_refer": {"r2SCAN": {"a_ang": 5.728}, "PBEsol": {"a_ang": 5.731}, "RPBE": {"a_ang": 5.834}}, "structure_r2SCAN": {"cell_ang": [[-2.025, -1.169, 3.307], [2.025, -1.169, 3.307], [0.0, 2.339, 3.307]], "atoms_ang": ["Al 0.000 0.000 0.000", "As 0.000 0.000 2.480"]}}, "path_r2SCAN": {"columns": ["strain_percent", "stress_GPa", "enthalpy_meV_per_atom", "volume_change_percent", "strain_along_x_percent", "strain_along_y_percent", "the_Al–As_bond_that_stretches_most_ang", "gap_eV"], "rows": ["0.0 | 0.01 | 0.0 | 0.0 | 0.0 | 0.0 | 2.48 | 1.85", "1.0 | 1.32 | 1.0 | 0.7 | -0.2 | -0.2 | 2.496 | 1.82", "2.5 | 3.23 | 6.0 | 1.7 | -0.4 | -0.4 | 2.52 | 1.77", "5.0 | 6.17 | 23.2 | 3.5 | -0.7 | -0.7 | 2.566 | 1.67", "7.5 | 8.74 | 50.2 | 5.4 | -1.0 | -1.0 | 2.62 | 1.48", "10.0 | 10.8 | 85.4 | 7.4 | -1.2 | -1.2 | 2.682 | 1.15", "12.5 | 12.2 | 126.6 | 9.6 | -1.3 | -1.3 | 2.757 | 0.87", "15.0 | 12.8 | 171.4 | 11.9 | -1.3 | -1.3 | 2.845 | 0.68", "17.5 | 12.5 | 216.7 | 14.4 | -1.3 | -1.3 | 2.946 | 0.59"]}, "tests_of_stability_r2SCAN": {"columns": ["strain_percent", "lowest_phonon", "stiffness_of_the_softest_long_wave_GPa"], "rows": ["15.0 | 2.75 THz at q = (0, 0.5, -0.5) | 8.2"]}, "path_PBEsol_strain_percent_and_stress_GPa": "0.0 -0.01; 1.0 1.18; 2.5 2.9; 5.0 5.61; 7.5 8.0; 10.0 9.96; 12.5 11.4; 15.0 12.1; 16.2 12.2; 17.5 12.1; 20.0 11.2", "path_RPBE_strain_percent_and_stress_GPa": "0.0 0.0; 1.0 1.1; 2.5 2.7; 5.0 5.12; 7.5 7.15; 10.0 8.68; 12.5 9.62; 15.0 9.8; 16.2 9.65; 17.5 9.3", "at_the_highest_stress_r2SCAN": {"space_group": "R3m (160)", "stresses_xx_yy_zz_yz_xz_xy_GPa_tension_positive": [0.0, 0.0, 12.8, 0.0, 0.0, 0.0], "bonds_in_the_cell_with_their_lengths_unstrained_and_here_ang": ["1 Al–As: 2.48 to 2.85", "3 Al–As: 2.48 to 2.50"], "structure": {"cell_ang": [[-1.998, -1.154, 3.803], [1.998, -1.154, 3.803], [0.0, 2.307, 3.803]], "atoms_ang": ["Al 0.000 0.000 0.004", "As 0.000 0.000 2.849"]}}, "gaps_there_on_HSE06's_mesh_eV": {"HSE06": 0.92, "r2SCAN": 0.67}, "run_times": ["r²SCAN relaxation of the crystal, in VASP, 2 runs (2 atoms): 80 to 198 s each on 16 vCPUs (AMD EPYC).", "r²SCAN relaxations along the path, in VASP (2 atoms): 1,169 s on 16 vCPUs (AMD EPYC).", "HSE06 single point at the peak, in VASP (2 atoms): 124 s on 32 vCPUs (Intel Xeon).", "r²SCAN single point at the peak, in VASP (2 atoms): 13 s on 16 vCPUs (AMD EPYC).", "r²SCAN phonons and stiffness of the unstrained crystal, in VASP (32 atoms): 2,181 s on 32 vCPUs (AMD EPYC).", "r²SCAN phonons and stiffness of the strained crystal, in VASP (32 atoms): 4,261 s on 32 vCPUs (Intel Xeon).", "PBEsol relaxation of the crystal, in VASP (2 atoms): 24 s on 16 vCPUs (Intel Xeon).", "PBEsol relaxations along the path, in VASP (2 atoms): 446 s on 16 vCPUs (AMD EPYC).", "RPBE relaxation of the crystal, in VASP (2 atoms): 41 s on 16 vCPUs (AMD EPYC).", "RPBE relaxations along the path, in VASP (2 atoms): 472 s on 16 vCPUs (Intel Xeon)."]}